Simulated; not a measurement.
{"material": "Pm-3m TbZn(110) on R-3m RbSmO₂(10-14)", "family": "metals on semiconductors and insulators", "design": {"substrate": "RbSmO2", "film": "TbZn", "fit": 1}, "method": "One abrupt interface between two stoichiometric slabs in vacuum, at 0 K, with the film strained to the substrate. Indices are on the axes of each space group's standard setting. Each crystal was relaxed beforehand in r²SCAN+rVV10 in VASP. The learned potential PET-MAD ranked its faces and endings, and with D3 chose the arrangement, and but for magnetic metals and some other magnets set the film's thinning and inner displacements and each slab's far face, which DFT holds as they are. r²SCAN+rVV10 in our DFT code (PAW, 480 eV, dipole correction) relaxed up to 6 Å on each side of the interface, and the same atoms of each slab alone, for up to three pairs of endings. The values are those of the pair with the highest work of separation less the cost of its two cuts, which is the potential's less what the bare slabs gain in DFT. Band edges are those of the unstrained bulk crystals in HSE06, plus any spin–orbit shift from r²SCAN in VASP, lined up by the atoms' potentials in each slab's middle, and followed to the interface along any field there.", "check_against_measurements": {"summary": "The barriers were compared with published measurements on 249 pairs, whatever face was measured and with a pair's two barriers related by its measured gap, and were 0.45 eV off for electrons and 0.53 for holes (root mean square), with the largest misses on wide gaps. Their differences between two substrates under one metal beat predicting none, though for electrons only narrowly without the gaps of over 5 eV, but those between two metals on one substrate didn't: they were 0.44 eV off against 0.38, though 70% of those measured at 0.2 eV or more had the right sign. The works were compared with those of 62 pairs, mostly from liquid drops on ceramics or glass and then raised by 28% (the median by which the solid metals' calculated surface energies exceed their liquids' measured surface tensions), and were 0.76 J/m² too high on average, most of all on nitrides, SiC and diamond, and their differences were worse than predicting none (1.04 against 0.54 J/m²). The dipole is unchecked. Where two metals' barriers were calculated to differ by 0.65 eV or more, the measured difference was typically a third of that, so a ranking of metals is the calculation's, and may not hold in real contacts. The 25 electron barriers that were calculated at 0.6 eV or less, with 1.5 eV or more for holes, were 0.5 eV too low on average. About a fifth of the library was added after this comparison: most of its magnets, ordered alloys and semimetals, every crystal of over 24 atoms, and those with Pr, Nd or a noble gas. Eleven electron barriers with those metals, seven of them Cr's, were then 0.77 eV off, or 0.43 without Cr on BN, which was 2.2 eV too low. Three more were stopped unfinished.", "properties": {"electron barrier": {"bar": "missed, with an error in a change of substrate of 0.63 eV, against a bar of 0.40 and 1.31 for predicting no change", "least_change_taken_as_resolved": "0.65 eV"}, "hole barrier": {"bar": "missed, with an error in a change of substrate of 0.80 eV, against a bar of 0.40 and 1.71 for predicting no change", "least_change_taken_as_resolved": "0.8 eV"}}, "failed": {"a barrier's change between two metals on one substrate": "an error of 0.44 eV, against a bar of 0.40 and 0.38 for predicting no change", "work of separation": "an error in a change of 1.04 J/m², against a bar of 0.45 and 0.54 for predicting no change"}}, "known_limit": "Against measurements of liquid metals on crystals with a gap, this method's works of separation did worse than predicting no change. They are those of ideal, clean faces, and can be many times the measured ones, above all on diamond, SiC and nitrides. Where our DFT code holds a lanthanide's 4f shell in the core, it uses pslibrary's PAW files with an added f projector. That projector was set by agreement with VASP, so a repeat in VASP isn't wholly independent.", "warnings": ["The 4f electrons of Sm and Tb are held in the core, as for a trivalent atom, by pslibrary's PAW files with an added f projector that was set by agreement with VASP.", "Nothing tests how far the two crystals would react in time, or whether this interface could be grown. Other faces, endings or oxygen contents can give very different values."], "caution": "Some of these results are doubtful; see the notes after them.", "substrate": {"formula": "RbSmO2", "space_group": "R-3m", "lattice_lengths_A": [3.572, 3.572, 19.51], "face": "(10-14)", "cells_in_the_ending": 1, "outer_planes_before_relaxing": "RbSmO, O at 0.5 Å, RbSmO at 2.8 Å", "on_the_relaxed_bare_face": "each element's outermost atom lies at a depth of 0.0 Å for Rb, 0.2 Å for O and 0.4 Å for Sm", "hse06_gap_eV": 4.88, "r2scan_rvv10_gap_without_spin_orbit_coupling_eV": 3.89, "spin_orbit_coupling_included": true, "bare_ionisation_energy_eV": 4.72, "bare_electron_affinity_eV": -0.17}, "film": {"formula": "TbZn", "space_group": "Pm-3m", "lattice_lengths_A": [3.546, 3.546, 3.546], "face": "(110)", "cells_in_the_ending": 1, "outer_planes_before_relaxing": "TbZn, TbZn at 2.5 Å", "on_the_relaxed_bare_face": "each element's outermost atom lies at a depth of 0.0 Å for Tb and 0.0 Å for Zn", "note": "The lattice lengths are the unstrained crystal's, and the bare levels the strained film's.", "bare_work_function_eV": 3.66}, "fit": "3 cells of TbZn(110) on 2 of RbSmO₂(10-14), with [001] along [1-210], in 55.0 Å² and 86 atoms; the film is strained by +2.4% and +0.7% in the plane and −1.0% along its normal", "values": {"electron_barrier_eV": 0.4, "hole_barrier_eV": 4.48, "work_of_separation_J_per_m2": 1.14, "shortest_distance_across_A": 2.21, "interface_dipole_eV": 3.42}, "standard_errors": {"electron_barrier_eV": 0.07, "hole_barrier_eV": 0.07, "interface_dipole_eV": 0.07}, "definitions": {"electron_barrier_eV": "The substrate's conduction edge less the Fermi level.", "hole_barrier_eV": "The Fermi level less the substrate's valence edge.", "work_of_separation_J_per_m2": "The energy to part the interface into two relaxed slabs, with the film still strained.", "shortest_distance_across_A": "The shortest distance between an atom of the substrate and one of the film.", "interface_dipole_eV": "How far joining raises the film's levels against the substrate's, from where a common vacuum level puts them.", "standard_errors": "Rough allowances for tied endings, a field in a slab, charge in r²SCAN's bands or a semimetal's gap on the k-mesh. They aren't statistical, and leave out the method's own error."}, "search": ["the learned potential PET-MAD, with D3's dispersion, relaxed 32 placings, and has a work of separation of 1.24 J/m² for this one", "RbSmO₂ ends, before relaxing and in one cell of its face, in RbSmO, O at 0.5 Å, RbSmO at 2.8 Å", "TbZn ends, before relaxing and in one cell of its face, in TbZn, TbZn at 2.5 Å", "the potential has no spin, and was given Y in place of Sm and Y in place of Tb"], "other_endings": [], "bonding": "shortest distance across 2.21 Å (Tb–O, the film's atom first); contacts within 1.17 times their covalent radii and 0.7 Å of both atoms' shortest: Tb–O 5.5 per nm² at 2.21–2.38 Å, Zn–Sm 3.6 per nm² at 3.17–3.31 Å, Zn–Rb 3.6 per nm² at 3.36–3.71 Å", "structure": {"cell_A": [[3.572, 0.0, 0.0], [0.0, 15.402, 0.0], [0.0, 0.0, 43.2]], "symbols": "O Rb Sm O O Rb Sm O O Rb Sm O O Rb Sm O O Rb Sm O O Rb Sm O O Rb Sm O O Rb Sm O O Rb Sm O O Rb Sm O O Rb Sm O O Rb Sm O O Rb Sm O O Rb Sm O Tb Zn Tb Zn Tb Zn Tb Zn Tb Zn Tb Zn Tb Zn Tb Zn Tb Zn Tb Zn Tb Zn Tb Zn Tb Zn Tb Zn Tb Zn", "substrate_atoms": 56, "positions_from_the_learned_potential_A": [[1.78, 0.28, 7.62], [0.01, 5.52, 7.37], [3.57, 1.64, 7.86], [1.79, 3.22, 7.96], [3.57, 1.85, 10.02], [1.79, 7.12, 10.24], [1.78, 3.37, 10.22], [3.57, 4.83, 10.51], [1.79, 3.38, 12.54], [0.0, 1.07, 12.78], [0.0, 4.92, 12.78], [1.79, 6.47, 13.02], [3.57, 5.03, 15.15], [1.79, 2.73, 15.39], [1.79, 6.58, 15.39], [0.0, 0.43, 15.63], [1.79, 6.69, 17.76], [0.0, 4.39, 18.0], [0.0, 0.54, 18.0], [1.79, 2.08, 18.24], [0.0, 0.65, 20.29], [1.79, 5.94, 20.5], [1.79, 2.14, 20.45], [0.0, 3.68, 20.76], [1.79, 2.23, 22.66], [0.01, 0.19, 23.2], [0.0, 3.58, 22.99], [1.79, 5.04, 23.47], [1.78, 7.98, 7.62], [0.01, 13.22, 7.37], [3.57, 9.34, 7.86], [1.79, 10.92, 7.96], [3.57, 9.55, 10.02], [1.79, 14.82, 10.24], [1.78, 11.07, 10.22], [3.57, 12.53, 10.51], [1.79, 11.08, 12.54], [0.0, 8.78, 12.78], [-0.0, 12.63, 12.78], [1.79, 14.17, 13.02], [3.57, 12.73, 15.15], [1.79, 10.43, 15.39], [1.79, 14.28, 15.39], [0.0, 8.13, 15.63], [1.79, 14.39, 17.76], [-0.0, 12.09, 18.0], [-0.0, 8.24, 18.0], [1.79, 9.79, 18.24], [0.0, 8.4, 20.32], [1.79, 13.79, 20.6], [1.79, 9.86, 20.53], [0.0, 11.3, 20.94], [1.79, 10.02, 23.18], [3.55, 7.39, 23.02], [0.01, 11.56, 23.18], [1.79, 13.07, 23.48], [1.8, 9.24, 35.83], [0.01, 6.67, 35.82], [1.8, 6.68, 33.38], [0.02, 9.24, 33.42], [1.8, 9.24, 30.91], [0.02, 6.68, 30.91], [1.81, 6.75, 28.56], [0.02, 9.3, 28.16], [1.8, 9.46, 25.46], [0.02, 7.28, 26.35], [1.8, 4.11, 35.83], [0.01, 1.54, 35.82], [1.8, 1.54, 33.38], [0.02, 4.11, 33.42], [1.8, 4.11, 30.91], [0.02, 1.54, 30.91], [1.8, 1.45, 28.28], [0.02, 4.1, 28.32], [1.79, 4.94, 25.67], [0.01, 2.57, 26.12], [1.8, 14.37, 35.83], [0.01, 11.81, 35.82], [1.8, 11.81, 33.38], [0.02, 14.38, 33.42], [1.8, 14.38, 30.91], [0.02, 11.81, 30.91], [1.8, 11.77, 28.6], [0.02, 14.29, 28.24], [1.8, 13.61, 25.65], [0.01, 11.49, 26.34]], "relaxed_positions_A": [[1.78, 0.28, 7.62], [0.01, 5.52, 7.37], [3.57, 1.64, 7.86], [1.79, 3.22, 7.96], [3.57, 1.85, 10.02], [1.79, 7.12, 10.24], [1.78, 3.37, 10.22], [3.57, 4.83, 10.51], [1.79, 3.38, 12.54], [0.0, 1.07, 12.78], [0.0, 4.92, 12.78], [1.79, 6.47, 13.02], [3.57, 5.03, 15.15], [1.79, 2.73, 15.39], [1.79, 6.58, 15.39], [0.0, 0.43, 15.63], [1.79, 6.69, 17.76], [0.0, 4.39, 18.0], [0.0, 0.54, 18.0], [1.79, 2.08, 18.24], [0.0, 0.63, 20.34], [1.79, 5.99, 20.59], [1.79, 2.17, 20.55], [0.0, 3.76, 20.83], [1.79, 2.21, 22.8], [0.0, 0.24, 23.5], [0.0, 3.64, 23.16], [1.79, 5.13, 23.61], [1.78, 7.98, 7.62], [0.01, 13.22, 7.37], [3.57, 9.34, 7.86], [1.79, 10.92, 7.96], [3.57, 9.55, 10.02], [1.79, 14.82, 10.24], [1.78, 11.07, 10.22], [3.57, 12.53, 10.51], [1.79, 11.08, 12.54], [0.0, 8.78, 12.78], [0.0, 12.63, 12.78], [1.79, 14.17, 13.02], [3.57, 12.73, 15.15], [1.79, 10.43, 15.39], [1.79, 14.28, 15.39], [0.0, 8.13, 15.63], [1.79, 14.39, 17.76], [0.0, 12.09, 18.0], [0.0, 8.24, 18.0], [1.79, 9.79, 18.24], [0.0, 8.37, 20.41], [1.79, 13.83, 20.72], [1.79, 9.89, 20.68], [0.0, 11.42, 20.99], [1.79, 10.04, 23.26], [3.57, 7.45, 23.14], [0.0, 11.68, 23.34], [1.79, 13.22, 23.71], [1.79, 9.33, 36.03], [0.0, 6.76, 36.02], [1.79, 6.76, 33.58], [0.01, 9.33, 33.61], [1.79, 9.33, 31.1], [0.0, 6.76, 31.1], [1.79, 6.85, 28.76], [0.0, 9.37, 28.25], [1.79, 9.52, 25.58], [0.0, 7.35, 26.5], [1.79, 4.19, 36.03], [0.0, 1.62, 36.02], [1.79, 1.63, 33.58], [0.01, 4.2, 33.61], [1.79, 4.2, 31.1], [0.0, 1.63, 31.1], [1.79, 1.55, 28.51], [0.0, 4.18, 28.48], [1.79, 5.06, 25.83], [0.0, 2.65, 26.32], [1.79, 14.46, 36.03], [0.0, 11.89, 36.02], [1.79, 11.9, 33.58], [0.01, 14.47, 33.61], [1.79, 14.47, 31.1], [0.0, 11.9, 31.1], [1.79, 11.81, 28.81], [0.0, 14.33, 28.46], [1.79, 13.7, 25.91], [0.0, 11.52, 26.51]], "largest_force_eV_per_A": 0.055}, "notes_on_the_results": {"warnings": ["The slab of RbSmO₂ carries a field, by which its levels are put 0.44 eV lower at the interface than in its middle. The values are less sure for that."]}, "run_times": ["structure search with the learned potential PET-MAD and D3 (86 atoms): 136 s on 16 vCPUs (AMD EPYC).", "r²SCAN+rVV10 potentials and edges of a bulk crystal in our DFT code (4 atoms): 6 s on 16 vCPUs (Intel Xeon).", "HSE06 band edges of a bulk crystal in our DFT code (4 atoms): 40 s on 16 vCPUs (AMD EPYC).", "r²SCAN+rVV10 relaxation of a slab in our DFT code (86 atoms): 3,470 s on 16 vCPUs (AMD EPYC).", "r²SCAN+rVV10 single point of a slab in our DFT code (86 atoms): 832 s on 16 vCPUs (AMD EPYC).", "r²SCAN+rVV10 relaxation of a slab in our DFT code, 2 runs (30 to 56 atoms): 29 to 145 s each on 16 vCPUs (AMD EPYC).", "r²SCAN+rVV10 single point of a slab in our DFT code, 2 runs (30 to 56 atoms): 18 to 45 s each on 16 vCPUs (AMD EPYC, Intel Xeon)."]}